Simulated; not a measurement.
{"reaction": "Ta(N(CH3)2)5 + Al(CH3)3 → Ta(N(CH3)2)4(CH3) + Al(N(CH3)2)(CH3)2", "what": "Exchange of ligands in the gas: N(CH3)2 on Ta changes places with CH3 on the Al of Al(CH3)3.", "about": "One reaction of two uncharged molecules in the gas. The first is a precursor for atomic layer or chemical vapour deposition, a fragment of one or the product of its earlier exchanges, and the other a co-reactant, etchant, by-product or radical that it may meet. Such reactions run where doses overlap, and are only analogues of those on a surface. The reaction was listed by rule, so the same pair may react faster in another way, and its molecules may never have been made. Each is taken as a monomer, though some, such as BH3 and many of Al's, dimerise. Formulas show which atoms are joined, and no multiple bonds.", "method": {"program": "PySCF 2.15.1, in Gaussian basis sets with density fitting. Elements beyond Kr have scalar-relativistic core potentials, and lighter ones no relativity.", "search": "The learned potential OrbMol-v2 searched each molecule's shapes, conformers and spins. It sought the path from random guesses with the bonds half made, and by drawing the free molecules together, and followed each saddle down on both sides. Isomers of one complex are taken to interconvert freely.", "structures": "The lowest few forms of each molecule and the lowest path's saddles were relaxed in ωB97X-D3(BJ), in def2-TZVP with def2-SVP on C and H. So were that path's intermediates, and the reactants' complex and the deepest one where the potential binds them by over 34 kJ/mol, in one whole spin. That functional also gave the harmonic vibrations (by finite differences), the dipoles, the Mayer bond orders and the Hirshfeld charges, whose free atoms are spherical, spin-restricted Hartree–Fock ones.", "energies": "Single points on those structures in def2-TZVPD, with no counterpoise correction. ωB97M-V is the main method, and each molecule has the spin that is lowest in it. Open shells are unrestricted, and so is a singlet saddle, pair's complex or molecule with a partly filled d shell, where ωB97X-D3(BJ) finds that lower. Those states were tested for stability only in that functional, from which the others start. The d⁰ molecules of Cr, Ru and Os were tested too, unless a doubt says otherwise, but are taken as open shells only where all four functionals prefer that by 8 kJ/mol or more, since exact exchange favours it. Other singlet molecules are restricted and untested. r²SCAN has no exact exchange, and usually puts barriers too low. Spin–orbit coupling is left out, but for the levels of free O, OH and halogen atoms, which are from separate first-order PBE0 runs in our DFT code.", "thermal_terms": "Ideal gases at 1 bar, of rigid rotors with unscaled harmonic vibrations, each in one conformer. The entropy of modes under about 100 cm⁻¹ is damped by Grimme's formula. All the methods share these terms.", "rates": "Transition-state theory from the free reactants over each saddle, with Eckart's tunnelling. That is in series with their meeting, as hard spheres 5 Å across, and with the products' parting, by detailed balance with such a meeting (or for a single product, with its falling apart at kT/h). They're forward rates, in the limit of high pressure, with any complex in a steady state. An error of 10 kJ/mol changes one eightfold at 300 °C. The shared entropies' error can be tenfold too, and isn't in the spread."}, "known_errors": ["Against measurements on small molecules, ωB97M-V missed three of our five marks. Its reaction enthalpies are off by 7 kJ/mol on average (8%) in 27 cases with no transition metal, which passed, and by 20 (24%) in 14 with one, which missed. Its 16 rates of abstraction are off threefold on average, which passed. Its 12 other rates are off twentyfold, and their changes between like cases by 106%, which missed. The worst are its only two of transition metals: Ti(NMe2)4 with NH3 is ten million times too slow, for no known reason, and Fe(CO)4 with H2, which changes spin, 20,000 times too fast. Its 20 activation energies are off by 7 kJ/mol (42%), which missed. In that order CCSD(T), which lacks that Ti case, is off by 6%, 16%, elevenfold, eightfold and 21%. Four more cases have no calculated rate. Nearly all the rates are of silanes and germanes, and none is of Mo, W, Ru, Rh or Ir, nor of an exchange between centres, a silylation, an addition to an oxo or a transfer of O.", "In 47 random cases with a rate, most of them small, a separate search from other random starts gave one over ten times higher in 1 (2%), by 300,000 times, and over ten times lower in 2.", "DFT refines only the potential's lowest saddle for a stage, unless that fails. "], "molecules": {"Ta(N(CH3)2)5": {"spin": "singlet", "reacting_bonds": ["Ta–N 2.02 Å, order 1.10"], "charges_e": ["Ta +0.73"], "dipole_D": 0.64, "symmetry_number": 2}, "Al(CH3)3": {"spin": "singlet", "reacting_bonds": ["Al–C 1.96 Å, order 1.05"], "dipole_D": 0.01, "symmetry_number": 6}, "Ta(N(CH3)2)4(CH3)": {"spin": "singlet", "reacting_bonds": ["Ta–C 2.20 Å, order 1.04"], "charges_e": ["Ta +0.71"], "dipole_D": 1.46, "symmetry_number": 1}, "Al(N(CH3)2)(CH3)2": {"spin": "singlet", "reacting_bonds": ["Al–N 1.78 Å, order 1.14"], "charges_e": ["Al +0.57"], "dipole_D": 0.17, "symmetry_number": 2}}, "reaction_enthalpy_at_298_K_kJ_mol": {"ωB97M-V": -5.3, "PW6B95-D3(BJ)": -1.4, "PBE0-D3(BJ)": -5.7, "r²SCAN-D4": -5.6, "range": "4.3 kJ/mol, of values near zero", "signs": "too near zero to tell"}, "of_which_zero_point_kJ_mol": 2.2, "reaction_entropy_at_298_K_J_mol_K": 14.9, "ωB97M-V_reaction_free_energy_at_1_bar_kJ_mol": {"100 °C": -10.9, "200 °C": -12.4, "300 °C": -14.0, "400 °C": -15.5}, "paths": [{"whole_spin": "singlet", "tries": 100, "path": "The lowest found. A lower one may exist.", "stages": [{"no_barrier": "On the potential the free reactants can fall together into an intermediate with both the old and the new bonds with no barrier. ωB97X-D3(BJ) single points at 23 places on that approach, from +8 to -123 kJ/mol over those molecules in their lowest spins, show none over 4 kJ/mol, though one between two of them wouldn't show, and that functional and basis tend to bind more than ωB97M-V does."}, {"no_barrier": "On the potential the free products can fall together into an intermediate with both the old and the new bonds with no barrier. ωB97X-D3(BJ) single points at 21 places on that approach, from +11 to -116 kJ/mol over those molecules in their lowest spins, show none over 4 kJ/mol, though one between two of them wouldn't show, and that functional and basis tend to bind more than ωB97M-V does."}], "lowest_complexes_found": [{"what": "the products' complex", "enthalpy_over_the_free_reactants_at_298_K_kJ_mol": {"ωB97M-V": -98.4, "PW6B95-D3(BJ)": -93.5, "PBE0-D3(BJ)": -78.9, "r²SCAN-D4": -75.6, "range": "22.8 kJ/mol, 26% of their mean size", "signs": "agree"}, "entropy_at_298_K_J_mol_K": -248.9, "parting": ["Ta–N 2.35 Å, order 0.42", "Al–C 3.26 Å, order 0.04"], "forming": ["Ta–C 2.26 Å, order 1.09", "Al–N 1.93 Å, order 0.66"], "other_bonds_between_the_two": ["N–Al 1.97 Å, order 0.60"], "charge_on_the_first_reactants_atoms_e": 0.24}, {"what": "an intermediate with both the old and the new bonds", "enthalpy_over_the_free_reactants_at_298_K_kJ_mol": {"ωB97M-V": -84.9, "PW6B95-D3(BJ)": -91.1, "PBE0-D3(BJ)": -76.3, "r²SCAN-D4": -75.7, "range": "15.4 kJ/mol, 19% of their mean size", "signs": "agree"}, "entropy_at_298_K_J_mol_K": -239.6, "parting": ["Ta–N 2.31 Å, order 0.49", "Al–C 2.06 Å, order 0.71"], "forming": ["Ta–C 2.58 Å, order 0.50", "Al–N 1.94 Å, order 0.61"], "charge_on_the_first_reactants_atoms_e": 0.19}]}], "rates": {"no_saddle": "The methods enter only by the reaction's free energy, so their agreement says nothing of the rate's error.", "°C": [100, 200, 300, 400], "log10_rate_constant_cm3_per_molecule_and_s": {"ωB97M-V": [-9.6, -9.5, -9.5, -9.5], "PW6B95-D3(BJ)": [-9.6, -9.6, -9.5, -9.5], "PBE0-D3(BJ)": [-9.6, -9.5, -9.5, -9.4], "r²SCAN-D4": [-9.6, -9.5, -9.5, -9.4], "range": [0.0, 0.1, 0.0, 0.1]}, "ωB97M-V_log10_chance_per_collision": [0.0, 0.0, 0.0, 0.0], "ωB97M-V_limited_at_300_°C_by": "the reactants' meeting, so this is only a ceiling, and the need to line up can make the real rate far lower"}, "run_times": ["search over shapes, conformers and spins, with the learned potential OrbMol-v2, 2 runs (41 to 46 atoms): 148 to 223 s each on 16 vCPUs (Intel Xeon).", "ωB97X-D3(BJ) relaxations and vibrations, and single points in four functionals, in PySCF, 2 runs (41 to 46 atoms): 6,030 to 8,512 s each on 32 vCPUs (AMD EPYC).", "search over shapes, conformers and spins, with the learned potential OrbMol-v2, 2 runs (13 to 18 atoms): 26 to 38 s each on 4 vCPUs (AMD EPYC).", "ωB97X-D3(BJ) relaxations and vibrations, and single points in four functionals, in PySCF (13 atoms): 320 s on 4 vCPUs (AMD EPYC).", "ωB97X-D3(BJ) relaxations and vibrations, and single points in four functionals, in PySCF (18 atoms): 494 s on 8 vCPUs (Intel Xeon).", "search for a reaction's path, with the learned potential OrbMol-v2 (59 atoms): 4,921 s on 16 vCPUs (AMD EPYC).", "ωB97X-D3(BJ) single points along a path, in PySCF, 2 runs (59 atoms): 2,541 to 2,849 s each on 32 vCPUs (AMD EPYC).", "ωB97X-D3(BJ) relaxation of a complex, its vibrations, and single points in four functionals, in PySCF, 2 runs (59 atoms): 39,028 to 53,802 s each on 32 vCPUs (AMD EPYC, Intel Xeon).", "a complex's relaxation in PySCF, with no result as it passed its time limit: 60,004 s on 32 vCPUs (AMD EPYC).", "ωB97X-D3(BJ) relaxation of a complex, its vibrations, and single points in four functionals, in PySCF (59 atoms): 24,917 s on 60 vCPUs (AMD EPYC)."]}